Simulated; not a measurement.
{"formula": "Cu3TaTe3Se", "space_group": "R3m", "property": "effective masses", "method": {"name": "r²SCAN+rVV10 without spin–orbit coupling or phonons, as the bare bands' conductivity masses, averaged over each edge's carriers at 300 K", "program": "The DFT code and BoltzTraP2 26.3.1", "known_error": "In our tests against HSE06 with spin–orbit coupling, r²SCAN's mean masses were 8% off for the electrons of 12 semiconductors and 13% off for the holes of nine, which were mostly too light."}, "notes": ["A carrier's mass is the harmonic mean over directions.", "The distance to the next band is the least at one k-point, among the states within 0.1 eV of the edge.", "Spin–orbit coupling on its heavy atoms can change the masses markedly.", "Coordinates of k are in the reciprocal axes of the conventional cell.", "The remaining notes are on the crystal's structure and ground state.", "r²SCAN+rVV10 puts Cu's and Ag's filled d levels too high, so such a compound's gap is typically 0.6 to 1.1 eV too narrow, and can close."], "structure": {"cell": {"a": 8.21, "c": 10.213}, "sites": [["Cu", "9b", 0.1645, 0.8355, 0], ["Ta", "3a", 0, 0, 0.1674], ["Te", "9b", 0.1757, 0.8243, 0.2537], ["Se", "3a", 0, 0, 0.9283]], "relaxed_in": "r²SCAN+rVV10", "starting_structure": "a guess, made by putting other elements into another crystal's structure, and relaxing or resizing it with learned potentials"}, "values": {"electron_mass_mₑ": 1.0, "electron_masses_by_direction_mₑ": {"in the ab plane": 0.99, "along c": 1.1}, "electron_density_of_states_mass_mₑ": 2.5, "effective_density_of_conduction_states_at_300_K_per_cm3": 9.7e+19, "conduction_bottom_at": "zone-boundary point k = (0.5, 0, 0.5)", "distance_to_the_next_conduction_band_eV": 0.42, "hole_mass_mₑ": 0.47, "hole_masses_by_direction_mₑ": {"in the ab plane": 0.39, "along c": 0.76}, "hole_density_of_states_mass_mₑ": 0.45, "effective_density_of_valence_states_at_300_K_per_cm3": 7.6e+18, "valence_top_at": "zone-boundary point k = (0, 0, 1.5)", "distance_to_the_next_valence_band_eV": 0.13}, "ground_state": {"method": "r²SCAN+rVV10", "program": "dft", "energy_above_hull_meV_per_atom": 2, "magnetic_order": "none"}, "run_times": {"this_property": ["r²SCAN+rVV10 single point with band energies, 2 runs (8 atoms, 54 k-points): 17 s (bands at 35 k-points) and 17 s (bands at 31 k-points) on 4 vCPUs (AMD EPYC).", "r²SCAN+rVV10 single point with band energies, 4 runs (8 atoms, 54 k-points): from 16 s (bands at 255 k-points) to 22 s (bands at 216 k-points) on 16 vCPUs (AMD EPYC), summing to 76 s.", "BoltzTraP2, band interpolation and Boltzmann transport (8 atoms, 6 bands, 497 irreducible k-points): 13 s on 4 vCPUs (Intel Xeon).", "Together these used 23 vCPU-minutes."]}}